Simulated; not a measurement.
{"material": "P6₃/mmc MoSe₂(0001) on R-3 MgTiO₃(0001)", "family": "junctions of semiconductors and insulators", "design": {"substrate": "MgTiO3", "film": "MoSe2", "fit": 1}, "method": "One abrupt interface between two stoichiometric slabs in vacuum, at 0 K, with the film strained to the substrate. Indices are on the axes of each space group's standard setting. Each crystal was relaxed beforehand in r²SCAN+rVV10 in VASP. The learned potential PET-MAD ranked its faces and endings, and with D3 chose the arrangement, and but for magnetic metals and some other magnets set the film's thinning and inner displacements and each slab's far face, which DFT holds as they are. r²SCAN+rVV10 in our DFT code (PAW, 480 eV, dipole correction) relaxed up to 6 Å on each side of the interface, and the same atoms of each slab alone, for up to three pairs of endings. The values are those of the pair with the highest work of separation less the cost of its two cuts, which is the potential's less what the bare slabs gain in DFT. Band edges are those of the unstrained bulk crystals in HSE06, plus any spin–orbit shift from r²SCAN in VASP, lined up by the atoms' potentials in each slab's middle, and followed to the interface along any field there.", "check_against_measurements": {"summary": "The valence offsets were compared with published measurements on 103 pairs, whatever face was measured, and the conduction offsets on 40, many of them derived from measured gaps. They were 0.91 and 0.93 eV off (root mean square). Half of the valence offsets were within 0.38 eV, but 19 missed by over 1 eV, and the worst by 3.9 eV. Sorted afterwards, those with a face that is said to be made neutral by a partly filled plane, or with a warning of a field, did no better than predicting no change, and those with a gap of over 6 eV were about 1.2 eV off. The work and the dipole are unchecked. About a fifth of the library was added after this comparison: most of its magnets, ordered alloys and semimetals, every crystal of over 24 atoms, and those with Pr, Nd or a noble gas.", "properties": {"valence offset": {"bar": "missed, with a mean error in a change of 0.92 eV, against a bar of 0.35 and 1.76 for predicting no change", "least_change_taken_as_resolved": "0.95 eV"}, "conduction offset": {"bar": "missed, with a mean error in a change of 0.70 eV, against a bar of 0.35 and 1.42 for predicting no change", "least_change_taken_as_resolved": "0.95 eV"}}}, "known_limit": "Our DFT code often warns that a k-mesh, which is shifted off Γ, lacks the crystal's symmetry. For 107 bulk crystals with that warning, the HSE06 gaps were within 0.1 eV of VASP's. Its effect on the slabs is untested.", "warnings": ["Nothing tests how far the two crystals would react in time, or whether this interface could be grown. Other faces, endings or oxygen contents can give very different values."], "substrate": {"formula": "MgTiO3", "space_group": "R-3", "lattice_lengths_A": [5.045, 5.045, 13.805], "face": "(0001)", "cells_in_the_ending": 1, "outer_planes_before_relaxing": "Mg, O₃ at 0.9 Å, Ti at 1.7 Å, Ti at 2.3 Å", "on_the_relaxed_bare_face": "each element's outermost atom lies at a depth of 0.0 Å for Mg, 0.3 Å for O and 1.1 Å for Ti", "hse06_gap_eV": 5.27, "r2scan_rvv10_gap_without_spin_orbit_coupling_eV": 4.02, "spin_orbit_coupling_included": false, "bare_ionisation_energy_eV": 6.84, "bare_electron_affinity_eV": 1.57}, "film": {"formula": "MoSe2", "space_group": "P6_3/mmc", "lattice_lengths_A": [3.31, 3.31, 13.126], "face": "(0001)", "cells_in_the_ending": 1, "outer_planes_before_relaxing": "Se, Mo at 1.7 Å", "on_the_relaxed_bare_face": "each element's outermost atom lies at a depth of 0.0 Å for Se and 1.7 Å for Mo", "note": "The lattice lengths are the unstrained crystal's, and the bare levels the strained film's.", "hse06_gap_eV": 1.4, "r2scan_rvv10_gap_without_spin_orbit_coupling_eV": 1.0, "spin_orbit_coupling_included": true, "bare_ionisation_energy_eV": 5.39, "bare_electron_affinity_eV": 3.99}, "fit": "7 cells of MoSe₂(0001) on 3 of MgTiO₃(0001), with [1-540] along [10-10], in 66.1 Å² and 204 atoms; the film is strained by −0.2% and −0.2% in the plane and +0.4% along its normal", "values": {"valence_offset_eV": 1.3, "conduction_offset_eV": -2.57, "work_of_separation_J_per_m2": 0.42, "shortest_distance_across_A": 2.79, "interface_dipole_eV": -0.16, "alignment": "straddling (type I), with the lower conduction edge in MoSe₂ and the higher valence edge in MoSe₂"}, "standard_errors": {}, "definitions": {"valence_offset_eV": "The film's valence edge less the substrate's.", "conduction_offset_eV": "The film's conduction edge less the substrate's.", "work_of_separation_J_per_m2": "The energy to part the interface into two relaxed slabs, with the film still strained.", "shortest_distance_across_A": "The shortest distance between an atom of the substrate and one of the film.", "interface_dipole_eV": "How far joining raises the film's levels against the substrate's, from where a common vacuum level puts them."}, "search": ["the learned potential PET-MAD, with D3's dispersion, relaxed 32 placings, and has a work of separation of 0.55 J/m² for this one", "MgTiO₃ ends, before relaxing and in one cell of its face, in Mg, O₃ at 0.9 Å, Ti at 1.7 Å, Ti at 2.3 Å", "MoSe₂ ends, before relaxing and in one cell of its face, in Se, Mo at 1.7 Å"], "other_endings": [], "bonding": "shortest distance across 2.79 Å (Se–Mg, the film's atom first); contacts within 1.17 times their covalent radii and 0.7 Å of both atoms' shortest: Se–Mg 1.5 per nm² at 2.79 Å", "structure": {"cell_A": [[0.0, 8.738, 0.0], [-7.567, -4.369, 0.0], [0.0, 0.0, 56.0]], "symbols": "Mg O O O Ti Ti O O O Mg Mg O O O Ti Ti O O O Mg Mg O O O Ti Ti O O O Mg Mg O O O Ti Ti O O O Mg Mg O O O Ti Ti O O O Mg Mg O O O Ti Ti O O O Mg Mg O O O Ti Ti O O O Mg Mg O O O Ti Ti O O O Mg Mg O O O Ti Ti O O O Mg Mg O O O Ti Ti O O O Mg Mg O O O Ti Ti O O O Mg Mg O O O Ti Ti O O O Mg Se Mo Se Se Mo Se Se Mo Se Se Mo Se Se Mo Se Se Mo Se Se Mo Se Se Mo Se Se Mo Se Se Mo Se Se Mo Se Se Mo Se Se Mo Se Se Mo Se Se Mo Se Se Mo Se Se Mo Se Se Mo Se Se Mo Se Se Mo Se Se Mo Se Se Mo Se Se Mo Se Se Mo Se Se Mo Se Se Mo Se Se Mo Se Se Mo Se", "substrate_atoms": 120, "positions_from_the_learned_potential_A": [[-5.05, -0.0, 6.7], [-3.41, 2.73, 7.04], [-0.98, 1.59, 7.03], [-3.18, 0.05, 7.03], [-5.05, 2.91, 7.86], [-2.53, 1.46, 8.37], [-4.2, 1.59, 9.23], [-6.61, 2.84, 9.23], [-4.32, 4.31, 9.23], [-2.52, 4.37, 10.18], [-5.04, 2.91, 10.72], [-0.84, 1.29, 11.65], [-3.51, 0.08, 11.65], [-3.22, 2.99, 11.65], [-2.52, 1.46, 12.45], [-2.52, 4.37, 13.06], [-1.68, 0.17, 13.87], [-4.06, 1.37, 13.87], [-1.83, 2.83, 13.87], [-5.04, 2.91, 14.76], [-2.52, 1.46, 15.35], [-5.89, 4.2, 16.25], [-3.51, 3.0, 16.25], [-5.74, 1.54, 16.25], [-5.04, 0.0, 17.05], [-5.04, 2.91, 17.67], [-6.73, 3.08, 18.47], [-4.06, 4.28, 18.47], [-4.35, 1.37, 18.47], [-2.52, 1.46, 19.4], [-5.04, -0.0, 19.96], [-3.38, 2.76, 20.86], [-0.96, 1.55, 20.87], [-3.22, 0.06, 20.87], [-5.05, 2.91, 21.75], [-2.53, 1.46, 22.24], [-4.16, 1.62, 23.07], [-6.59, 2.78, 23.07], [-4.35, 4.32, 23.04], [-2.53, 4.38, 23.6], [-0.0, -0.0, 6.7], [-5.94, -1.64, 7.04], [-3.5, 5.96, 7.03], [-5.71, 4.42, 7.03], [-0.0, 2.91, 7.86], [-5.05, -2.91, 8.37], [-6.72, -2.78, 9.23], [-1.57, 2.84, 9.23], [-6.85, -0.06, 9.23], [-5.05, 0.0, 10.18], [-0.0, 2.91, 10.72], [-3.36, 5.66, 11.65], [-6.03, 4.45, 11.65], [-5.74, -1.37, 11.65], [-5.04, 5.82, 12.45], [-5.04, -0.0, 13.06], [-4.2, 4.53, 13.87], [-6.58, -3.0, 13.87], [-4.35, -1.54, 13.87], [-0.0, 2.91, 14.76], [-5.04, 5.82, 15.35], [-0.84, 4.2, 16.25], [-6.03, -1.37, 16.25], [-0.7, 1.54, 16.25], [-7.57, 4.37, 17.05], [-0.0, 2.91, 17.67], [-1.68, 3.08, 18.47], [-6.58, -0.08, 18.47], [-6.87, -2.99, 18.47], [-5.04, -2.91, 19.39], [-0.0, 0.0, 19.96], [-5.9, -1.61, 20.87], [-3.49, 5.92, 20.87], [-5.75, 4.43, 20.87], [-0.0, 2.91, 21.76], [-5.04, -2.91, 22.24], [-6.69, -2.76, 23.06], [-1.57, 2.81, 23.06], [-6.88, -0.05, 23.08], [-5.05, 0.01, 23.61], [-2.53, 4.37, 6.7], [-0.89, 7.1, 7.04], [-6.02, 1.59, 7.03], [-0.66, 4.42, 7.03], [-2.53, -1.46, 7.86], [-0.0, 5.82, 8.37], [-1.67, 5.96, 9.23], [-4.09, -1.53, 9.23], [-1.8, -0.06, 9.23], [-0.0, 0.0, 10.18], [-2.52, -1.46, 10.72], [-5.89, 1.29, 11.65], [-0.98, 4.45, 11.65], [-0.7, 7.36, 11.65], [-7.57, 1.46, 12.45], [-0.0, 8.74, 13.06], [-6.73, 0.17, 13.87], [-1.54, 5.74, 13.87], [-6.87, 2.83, 13.87], [-2.52, 7.28, 14.76], [-7.57, 1.46, 15.35], [-3.36, -0.17, 16.25], [-0.98, 7.37, 16.25], [-3.22, 5.91, 16.25], [-2.52, 4.37, 17.05], [-2.52, 7.28, 17.67], [-4.2, -1.29, 18.47], [-1.54, -0.08, 18.47], [-1.83, 5.74, 18.47], [-7.57, 1.46, 19.4], [-2.52, 4.37, 19.96], [-0.86, 7.14, 20.88], [-6.01, 1.54, 20.86], [-0.7, 4.43, 20.87], [-2.52, -1.45, 21.76], [-0.0, 5.81, 22.24], [-1.64, 5.99, 23.07], [-4.1, -1.57, 23.07], [-1.85, -0.04, 23.08], [-7.56, 4.35, 23.52], [-2.32, 3.97, 49.3], [-4.12, 4.6, 47.64], [-2.32, 3.97, 45.99], [-4.12, 4.6, 42.71], [-2.31, 3.97, 41.05], [-4.12, 4.6, 39.39], [-2.32, 3.97, 36.12], [-4.12, 4.59, 34.46], [-2.32, 3.97, 32.79], [-4.13, 4.59, 29.55], [-2.31, 3.96, 27.92], [-4.1, 4.6, 26.25], [-0.16, 1.48, 49.3], [-1.96, 2.1, 47.64], [-0.16, 1.48, 45.99], [-1.96, 2.1, 42.71], [-0.15, 1.48, 41.05], [-1.96, 2.1, 39.39], [-0.16, 1.47, 36.12], [-1.96, 2.1, 34.46], [-0.16, 1.47, 32.79], [-1.95, 2.09, 29.57], [-0.15, 1.49, 27.9], [-1.96, 2.09, 26.26], [-3.4, 0.85, 49.3], [-5.2, 1.48, 47.64], [-3.4, 0.85, 45.99], [-5.2, 1.48, 42.71], [-3.4, 0.85, 41.05], [-5.2, 1.48, 39.39], [-3.4, 0.85, 36.12], [-5.2, 1.47, 34.46], [-3.4, 0.85, 32.79], [-5.2, 1.48, 29.55], [-3.4, 0.84, 27.91], [-5.2, 1.45, 26.24], [-5.56, 3.35, 49.3], [-7.36, 3.97, 47.64], [-5.56, 3.35, 45.99], [-7.36, 3.98, 42.71], [-5.56, 3.35, 41.05], [-7.36, 3.97, 39.39], [-5.56, 3.34, 36.12], [-7.37, 3.97, 34.46], [-5.56, 3.34, 32.79], [-7.36, 3.97, 29.53], [-5.55, 3.34, 27.89], [-7.37, 3.98, 26.27], [-1.24, 7.09, 49.3], [-3.04, -1.02, 47.64], [-1.24, 7.09, 45.99], [-3.04, -1.02, 42.71], [-1.23, 7.09, 41.05], [-3.04, -1.02, 39.39], [-1.24, 7.09, 36.12], [-3.04, -1.02, 34.46], [-1.24, 7.09, 32.79], [-3.04, -1.03, 29.56], [-1.25, 7.08, 27.9], [-3.04, -1.02, 26.24], [-4.48, -2.27, 49.3], [-6.28, -1.64, 47.64], [-4.48, -2.27, 45.99], [-6.28, -1.64, 42.71], [-4.48, -2.27, 41.05], [-6.28, -1.64, 39.39], [-4.48, -2.27, 36.12], [-6.29, -1.65, 34.46], [-4.48, -2.27, 32.79], [-6.28, -1.65, 29.56], [-4.47, -2.26, 27.9], [-6.27, -1.64, 26.24], [-6.65, 0.23, 49.3], [-0.88, 5.22, 47.64], [-6.64, 0.23, 45.99], [-0.87, 5.22, 42.71], [-6.64, 0.23, 41.05], [-0.87, 5.22, 39.39], [-6.64, 0.22, 36.12], [-0.88, 5.22, 34.46], [-6.64, 0.22, 32.79], [-0.88, 5.22, 29.56], [-6.64, 0.22, 27.91], [-0.88, 5.21, 26.25]], "relaxed_positions_A": [[-5.05, -0.0, 6.7], [-3.41, 2.73, 7.04], [-0.98, 1.59, 7.03], [-3.18, 0.05, 7.03], [-5.05, 2.91, 7.86], [-2.53, 1.46, 8.37], [-4.2, 1.59, 9.23], [-6.61, 2.84, 9.23], [-4.32, 4.31, 9.23], [-2.52, 4.37, 10.18], [-5.04, 2.91, 10.72], [-0.84, 1.29, 11.65], [-3.51, 0.08, 11.65], [-3.22, 2.99, 11.65], [-2.52, 1.46, 12.45], [-2.52, 4.37, 13.06], [-1.68, 0.17, 13.87], [-4.06, 1.37, 13.87], [-1.83, 2.83, 13.87], [-5.04, 2.91, 14.76], [-2.52, 1.46, 15.35], [-5.89, 4.2, 16.25], [-3.51, 3.0, 16.25], [-5.74, 1.54, 16.25], [-5.04, 0.0, 17.05], [-5.04, 2.91, 17.67], [-6.73, 3.08, 18.47], [-4.06, 4.28, 18.47], [-4.35, 1.37, 18.47], [-2.52, 1.46, 19.38], [-5.04, -0.0, 19.94], [-3.37, 2.77, 20.88], [-0.96, 1.54, 20.88], [-3.24, 0.06, 20.89], [-5.05, 2.92, 21.75], [-2.52, 1.46, 22.25], [-4.15, 1.64, 23.08], [-6.59, 2.78, 23.07], [-4.38, 4.32, 23.06], [-2.53, 4.38, 23.43], [-0.0, -0.0, 6.7], [-5.94, -1.64, 7.04], [-3.5, 5.96, 7.03], [-5.71, 4.42, 7.03], [-0.0, 2.91, 7.86], [-5.05, -2.91, 8.37], [-6.72, -2.78, 9.23], [-1.57, 2.84, 9.23], [-6.85, -0.06, 9.23], [-5.05, 0.0, 10.18], [-0.0, 2.91, 10.72], [-3.36, 5.66, 11.65], [-6.03, 4.45, 11.65], [-5.74, -1.37, 11.65], [-5.04, 5.82, 12.45], [-5.04, 0.0, 13.06], [-4.2, 4.53, 13.87], [-6.58, -3.0, 13.87], [-4.35, -1.54, 13.87], [0.0, 2.91, 14.76], [-5.04, 5.82, 15.35], [-0.84, 4.2, 16.25], [-6.03, -1.37, 16.25], [-0.7, 1.54, 16.25], [-7.57, 4.37, 17.05], [0.0, 2.91, 17.67], [-1.68, 3.08, 18.47], [-6.58, -0.08, 18.47], [-6.87, -2.99, 18.47], [-5.05, -2.91, 19.38], [-0.0, 0.0, 19.94], [-5.9, -1.59, 20.89], [-3.48, 5.91, 20.89], [-5.76, 4.43, 20.87], [-0.0, 2.91, 21.77], [-5.05, -2.91, 22.24], [-6.69, -2.75, 23.08], [-1.56, 2.8, 23.08], [-6.91, -0.04, 23.1], [-5.05, 0.01, 23.44], [-2.53, 4.37, 6.7], [-0.89, 7.1, 7.04], [-6.02, 1.59, 7.03], [-0.66, 4.42, 7.03], [-2.53, -1.46, 7.86], [-0.0, 5.82, 8.37], [-1.67, 5.96, 9.23], [-4.09, -1.53, 9.23], [-1.8, -0.06, 9.23], [-0.0, 0.0, 10.18], [-2.52, -1.46, 10.72], [-5.89, 1.29, 11.65], [-0.98, 4.45, 11.65], [-0.7, 7.36, 11.65], [-7.57, 1.46, 12.45], [0.0, 8.74, 13.06], [-6.73, 0.17, 13.87], [-1.54, 5.74, 13.87], [-6.87, 2.83, 13.87], [-2.52, 7.28, 14.76], [-7.57, 1.46, 15.35], [-3.36, -0.17, 16.25], [-0.98, 7.37, 16.25], [-3.22, 5.91, 16.25], [-2.52, 4.37, 17.05], [-2.52, 7.28, 17.67], [-4.2, -1.29, 18.47], [-1.54, -0.08, 18.47], [-1.83, 5.74, 18.47], [-7.57, 1.46, 19.38], [-2.52, 4.37, 19.94], [-0.86, 7.14, 20.88], [-6.01, 1.53, 20.88], [-0.72, 4.43, 20.89], [-2.52, -1.45, 21.77], [-0.0, 5.82, 22.25], [-1.63, 6.02, 23.09], [-4.09, -1.59, 23.09], [-1.86, -0.04, 23.09], [-7.57, 4.35, 23.48], [-2.32, 3.97, 49.27], [-4.12, 4.59, 47.61], [-2.31, 3.97, 45.96], [-4.11, 4.59, 42.69], [-2.31, 3.97, 41.02], [-4.11, 4.59, 39.36], [-2.32, 3.96, 36.09], [-4.12, 4.59, 34.43], [-2.32, 3.96, 32.77], [-4.1, 4.56, 29.53], [-2.29, 3.93, 27.88], [-4.09, 4.57, 26.22], [-0.15, 1.47, 49.27], [-1.96, 2.1, 47.61], [-0.15, 1.47, 45.96], [-1.95, 2.1, 42.69], [-0.15, 1.47, 41.02], [-1.95, 2.1, 39.36], [-0.15, 1.47, 36.09], [-1.96, 2.09, 34.43], [-0.15, 1.47, 32.77], [-1.94, 2.06, 29.54], [-0.14, 1.46, 27.87], [-1.94, 2.06, 26.21], [-3.4, 0.85, 49.27], [-5.2, 1.47, 47.61], [-3.4, 0.85, 45.96], [-5.19, 1.47, 42.69], [-3.39, 0.85, 41.02], [-5.19, 1.47, 39.36], [-3.4, 0.84, 36.09], [-5.2, 1.47, 34.43], [-3.4, 0.84, 32.77], [-5.18, 1.45, 29.53], [-3.38, 0.81, 27.88], [-5.18, 1.42, 26.21], [-5.56, 3.34, 49.27], [-7.36, 3.97, 47.61], [-5.56, 3.34, 45.96], [-7.36, 3.97, 42.69], [-5.55, 3.35, 41.02], [-7.36, 3.97, 39.36], [-5.56, 3.34, 36.09], [-7.36, 3.96, 34.43], [-5.56, 3.34, 32.77], [-7.34, 3.94, 29.51], [-5.53, 3.31, 27.86], [-7.35, 3.95, 26.23], [-1.24, 7.09, 49.27], [-3.04, -1.02, 47.61], [-1.23, 7.09, 45.96], [-3.03, -1.02, 42.69], [-1.23, 7.09, 41.02], [-3.03, -1.02, 39.36], [-1.24, 7.08, 36.09], [-3.04, -1.03, 34.43], [-1.24, 7.08, 32.77], [-3.02, -1.06, 29.54], [-1.23, 7.05, 27.87], [-3.02, -1.06, 26.2], [-4.48, -2.27, 49.27], [-6.28, -1.65, 47.61], [-4.48, -2.27, 45.96], [-6.27, -1.65, 42.69], [-4.47, -2.27, 41.02], [-6.28, -1.65, 39.36], [-4.48, -2.28, 36.09], [-6.28, -1.65, 34.43], [-4.48, -2.28, 32.77], [-6.26, -1.68, 29.54], [-4.46, -2.29, 27.87], [-6.26, -1.67, 26.21], [-6.64, 0.22, 49.27], [-0.87, 5.22, 47.61], [-6.64, 0.22, 45.96], [-0.87, 5.22, 42.69], [-6.63, 0.22, 41.02], [-0.87, 5.22, 39.36], [-6.64, 0.22, 36.09], [-0.88, 5.21, 34.43], [-6.64, 0.22, 32.77], [-0.86, 5.19, 29.54], [-6.62, 0.19, 27.88], [-0.85, 5.18, 26.21]], "largest_force_eV_per_A": 0.061}, "run_times": ["structure search with the learned potential PET-MAD and D3 (204 atoms): 230 s on 16 vCPUs (AMD EPYC).", "r²SCAN+rVV10 potentials and edges of a bulk crystal in our DFT code, 2 runs (6 to 10 atoms): 5 s each on 16 vCPUs (AMD EPYC).", "HSE06 band edges of a bulk crystal in our DFT code, 2 runs (6 to 10 atoms): 7 to 9 s each on 16 vCPUs (AMD EPYC).", "r²SCAN+rVV10 relaxation of a slab in our DFT code, 3 runs (84 to 204 atoms): 54 to 1,213 s each on 16 vCPUs (AMD EPYC).", "r²SCAN+rVV10 single point of a slab in our DFT code (204 atoms): 304 s on 60 vCPUs (AMD EPYC).", "r²SCAN+rVV10 single point of a slab in our DFT code, 2 runs (84 to 120 atoms): 61 to 87 s each on 16 vCPUs (AMD EPYC)."]}